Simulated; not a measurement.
{"series": "C at the grain boundaries of Co (hcp)", "what_changes": "the boundary", "about": "These values are gathered from the members' own records, and the series may have further members that aren't given here. A pair of members is compared in the methods that have both. The methods disagree on it if two put it in opposite orders, each by more than any stated margin, and it's otherwise too close to tell if one is within that margin. Signs are counted likewise. A percentage is null where the mean size is within the margin. Agreement between methods doesn't show that they're right.", "quantities": [{"quantity": "segregation energy, in eV: the guest's lowest form at the boundary less its lowest in the bulk, so negative where it's bound", "methods_and_checks": ["In our tests on 14 cases in metals, twice the area moved the lowest segregation energy by 0.04 eV on average (6% of the mean size, and at most 0.20 eV), and the change in the work of separation by 0.05 eV on average (5% of the mean size, and at most 0.39 eV). Harder searches on other potentials found a form over 0.05 eV lower, in the bulk or at the boundary, in none of 40 random cases, and on the faces in 1 of 40. This sort missed its lab check, of segregation energies in metals. Differences between guests' enthalpies in one metal were off by 0.43 eV, or 139% of their measured size. The median of three of our higher-energy boundaries stood for a polycrystal. Ours is the lowest site's energy at 0 K, while a measurement is made hot, and averages over many sites."], "members": [{"member": "(11-21)[1-100] symmetric tilt boundary"}, {"member": "(10-12)[1-210] symmetric tilt boundary"}, {"member": "Σ7 (21-30)[0001] symmetric tilt boundary"}]}, {"quantity": "change in the ideal work of separation, in eV for each guest, when the boundary is parted into two free faces, with the guest in its lowest form on or just under either face", "methods_and_checks": ["In our tests on 14 cases in metals, twice the area moved the lowest segregation energy by 0.04 eV on average (6% of the mean size, and at most 0.20 eV), and the change in the work of separation by 0.05 eV on average (5% of the mean size, and at most 0.39 eV). Harder searches on other potentials found a form over 0.05 eV lower, in the bulk or at the boundary, in none of 40 random cases, and on the faces in 1 of 40. This sort passed its lab check, of the sign of a guest's effect on cohesion in metals. Most of those measurements are loose, and the size of the change is unchecked."], "members": [{"member": "(11-21)[1-100] symmetric tilt boundary"}, {"member": "(10-12)[1-210] symmetric tilt boundary"}, {"member": "Σ7 (21-30)[0001] symmetric tilt boundary"}]}]}